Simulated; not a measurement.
{"formula": "AgTeO4", "space_group": "P2/m", "property": "orbital make-up of the electronic states", "method": {"name": "r²SCAN+rVV10, with Löwdin's projections of the states", "program": "our DFT code", "known_error": "In our tests on 61 crystals, our DFT code and VASP agreed within 0.05 eV on a centre and 1 point on a share nine times in ten, but another choice of orbitals often changes a share by 10 to 60% of itself, and typically moves a centre by 0.1 eV, or by 0.3 for an early metal's d and 0.7 for a metal's p."}, "notes": ["Our DFT code projects the states on free atoms' orbitals, made orthogonal by Löwdin's method, and our own script averages over energy, so counts and shares are approximate.", "A shell's centre is the mean energy of the middle 80% of its filled states, over all its element's atoms, and its marks are the means around their 10% and 90% points. Its count includes its share of the bonds, so a formally empty shell has one too.", "What a shell has below the lowest energy that is counted, as in the 2s bands of N, O and F, is left out, so its count can be short.", "Energies are from the valence-band top, and states are counted down to −12 eV, or −17 for Te 5s. A shell may have gaps between its marks, so its centre is a mean and needn't be a level. Weight in a distant band can pull a mark far out, and the centre too.", "The shares of the highest filled and the lowest empty state are means over any states that are degenerate with them. Those within 0.3 eV can differ, since a flatter band nearby can outweigh that state.", "The rest of the states lies in shells that aren't named, such as most elements' outer s, or in no orbital, as between the atoms. Most metals' empty p shells aren't projected on, so their neighbours' counts and shares take in part of that weight.", "These states are calculated without spin–orbit coupling, which would split Te 5p.", "The remaining notes are on the crystal's structure and ground state.", "A non-collinear magnetic order, of which none was calculated, may be lower.", "Without a U, the gap in r²SCAN+rVV10 of a compound with moments on an open d shell can be several times too narrow.", "r²SCAN+rVV10 can choose the wrong magnetic order, or give one to a crystal that really has none."], "values": {"filled_shells": {"Ag 4d": {"electrons_per_atom": 9.3, "centre_eV": -2.99, "lower_mark_eV": -5.4, "upper_mark_eV": -0.9}, "Te 5s": {"electrons_per_atom": 0.8, "centre_eV": -10.81, "lower_mark_eV": -12.0, "upper_mark_eV": -7.6}, "Te 5p": {"electrons_per_atom": 1.3, "centre_eV": -6.46, "lower_mark_eV": -7.6, "upper_mark_eV": -3.6}, "O 2p": {"electrons_per_atom": 5.0, "centre_eV": -3.59, "lower_mark_eV": -7.1, "upper_mark_eV": -1.1}}, "shares_within_0.3_eV_of_the_valence_band_top_percent": {"O 2p": 50, "Ag 4d": 41, "Te 5p": 1, "Te 5s": 1, "the rest": 6}, "shares_within_0.3_eV_of_the_conduction_band_bottom_percent": {"O 2p": 45, "Ag 4d": 44, "Te 5s": 3, "Te 5p": 1, "the rest": 6}, "shares_of_the_highest_filled_state_percent": {"O 2p": 57, "Ag 4d": 37, "Te 5s": 1, "Te 5p": 1, "the rest": 4}, "shares_of_the_lowest_empty_state_percent": {"O 2p": 30, "Te 5s": 27, "Ag 4d": 5, "the rest": 38}}, "structure": {"cell": {"a": 5.078, "b": 3.079, "c": 5.085, "beta": 99.51}, "sites": [["Ag", "1a", 0, 0, 0], ["Te", "1h", 0.5, 0.5, 0.5], ["O", "2m", 0.3636, 0, 0.6888], ["O", "2n", 0.1797, 0.5, 0.2487]], "relaxed_in": "r²SCAN+rVV10", "starting_structure": "a guess, made by putting other elements into another crystal's structure, and relaxing or resizing it with learned potentials"}, "ground_state": {"method": "r²SCAN+rVV10", "program": "our DFT code", "energy_above_hull_meV_per_atom": 95, "magnetic_order": "antiferromagnetic"}, "notes_on_the_results": {"notes": ["The remaining notes are on the crystal's structure and ground state.", "The crystal's relaxation began in space group Cmmm with 6 atoms in the primitive cell, and didn't keep that symmetry.", "The crystal lies 95 meV per atom above another structure of this formula, one built by analogy with a form of AgNpO₄, in space group P2_1/c."]}, "run_times": {"this_property": ["Our DFT code, r²SCAN+rVV10 single point with density of states (12 atoms, 6×6×6 k-mesh, 11×11×11 k-mesh for the density of states, spin-polarised): 51 s on 16 vCPUs (Intel Xeon)."]}}